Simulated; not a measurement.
{"formula": "FrCl5", "space_group": "C2/m", "property": "Bader charges", "method": {"name": "r²SCAN+rVV10, with Bader's analysis of the density", "program": "our DFT code", "known_error": "In our tests on over 100 crystals, our DFT code's and VASP's mean charges of an element differed by 0.01 e in the median, and by about 0.3 e at most, in perchlorates, where our DFT code's match a calculation with all the electrons."}, "notes": ["Sites are numbered by element in the order of the structure's list, and are given only where an element's atoms differ by 0.05 e or more.", "A Bader charge is not an oxidation state: in a salt it's usually smaller, and in an alloy it also counts how the atoms share the space.", "Our own script averages the atoms' charges, and gives any maximum of the density on a bond between two like atoms of a non-metal or metalloid to those atoms.", "The values leave out spin–orbit coupling.", "The remaining notes are on the crystal's structure and ground state.", "Nearly all the compounds of Fr from which the hull is built are copies of like elements' compounds, so a missing competing phase is likelier than usual.", "DFT overbinds the Cl₃⁻ ion. In our test of the free ion, Cl⁻ and Cl₂ bind by 1.07 eV in CCSD(T), but by 1.50 in r²SCAN and 1.29 in HSE06. So a crystal that holds it can seem more stable than it is, by about that difference for each ion. In our tests on three salts of Br₃⁻ and I₃⁻, which are measured from the solid halogens, r²SCAN and HSE06 differed by under 0.1 eV, against 0.6 to 0.7 for those of F₃⁻.", "The gap of a halide in r²SCAN+rVV10 is typically 25 to 35% too narrow, by our tests."], "caution": "The crystal's structure or ground state is in some doubt; see the notes after the results.", "structure": {"cell": {"a": 9.264, "b": 6.651, "c": 7.422, "beta": 126.18}, "sites": [["Fr", "2a", 0, 0, 0], ["Cl", "2c", 0, 0, 0.5], ["Cl", "4i", 0.285, 0, 0.8228], ["Cl", "4i", 0.4443, 0, 0.5856]], "relaxed_in": "r²SCAN+rVV10", "starting_structure": "a guess, made by putting other elements into another crystal's structure, with its cell estimated from like compounds, by learned potentials and a fit to DFT's volumes"}, "values": {"mean_charges_e": {"Fr": 0.91, "Cl": -0.18}, "charges_of_unlike_sites_e": {"Cl1": -0.04, "Cl2": -0.36, "Cl3": -0.07}, "mean_basin_volumes_Å3": {"Fr": 42.7, "Cl": 28.4}}, "ground_state": {"method": "r²SCAN+rVV10", "program": "our DFT code", "energy_above_hull_meV_per_atom": 0, "magnetic_order": "none"}, "notes_on_the_results": {"notes": ["The remaining notes are on the crystal's structure and ground state.", "The crystal's relaxation began in space group Cm with 6 atoms in the primitive cell, and ended within 0.03 Å of the higher symmetry of space group C2/m.", "The crystal's strongest bonds, judged by their lengths, formed layers before its relaxation, and now form a three-dimensional network."]}, "run_times": {"this_property": ["Our DFT code, r²SCAN+rVV10 single point with Bader charges (6 atoms, 245 k-points): 51 s on 4 vCPUs (Intel Xeon)."]}}